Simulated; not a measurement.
{"formula": "Tm3CuSiS7", "space_group": "P6_3", "property": "effective masses", "method": {"name": "r²SCAN without spin–orbit coupling or phonons, as the bare bands' conductivity masses, averaged over each edge's carriers at 300 K", "program": "Our DFT code and BoltzTraP2 26.3.1", "known_error": "We have no test with 4f electrons in the core, and in our tests against HSE06 with spin–orbit coupling, r²SCAN's mean masses were 8% off for the electrons of 12 semiconductors and 13% off for the holes of nine, which were mostly too light."}, "notes": ["A carrier's mass is the harmonic mean over directions.", "The distance to the next band is the least at one k-point, among the states within 0.1 eV of the edge.", "Real 4f levels, which are left out, can lie within the gap, and then take the place of a band edge.", "Coordinates of k are in the reciprocal axes of the conventional cell.", "The remaining notes are on the crystal's structure and ground state.", "Tm is calculated as trivalent, with its 4f electrons held in the core, so their moment and levels are left out. Its PAW file is pslibrary's, regenerated with an added f projector that was set by agreement with VASP.", "Tm's empty 4f level may really lie below the conduction band, and narrow the gap.", "r²SCAN puts Cu's and Ag's filled d levels too high, so such a compound's gap is typically 0.6 to 1.1 eV too narrow, and can close."], "structure": {"cell": {"a": 9.715, "c": 5.71}, "sites": [["Tm", "6c", 0.1349, 0.3585, 0], ["Cu", "2a", 0, 0, 0.4341], ["Si", "2b", "1/3", "2/3", 0.5888], ["S", "2b", "1/3", "2/3", 0.2196], ["S", "6c", 0.1012, 0.2602, 0.4565], ["S", "6c", 0.1036, 0.5793, 0.7398]], "relaxed_in": "r²SCAN", "starting_structure": "a guess, made by putting other elements into another crystal's structure, and relaxing or resizing it with learned potentials"}, "values": {"electron_mass_mₑ": 0.84, "electron_density_of_states_mass_mₑ": 1.2, "effective_density_of_conduction_states_at_300_K_per_cm3": 3.5e+19, "conduction_bottom_at": "K", "distance_to_the_next_conduction_band_eV": 0.49, "hole_mass_mₑ": 1.3, "hole_masses_by_direction_mₑ": {"in the ab plane": 1.0, "along c": 3.5}, "hole_density_of_states_mass_mₑ": 2.1, "effective_density_of_valence_states_at_300_K_per_cm3": 7.8e+19, "valence_top_at": "near k = (0, 0, 0.31)", "distance_to_the_next_valence_band_eV": 0.0}, "ground_state": {"method": "r²SCAN", "program": "our DFT code", "energy_above_hull_meV_per_atom": 0, "magnetic_order_without_4f_moments": "none"}, "run_times": {"this_property": ["Our DFT code, r²SCAN single point with band energies, 5 runs (24 atoms, 36 k-points): from 22 s (bands at 25 k-points) to 1.9 min (bands at 159 k-points) on 16 vCPUs (Intel Xeon), summing to 6.7 min.", "Our DFT code, r²SCAN single point with band energies (24 atoms, 36 k-points, bands at 12 k-points): 57 s on 4 vCPUs (Intel Xeon).", "BoltzTraP2, band interpolation and Boltzmann transport (24 atoms, 6 bands, 320 irreducible k-points): 14 s on 4 vCPUs (AMD EPYC).", "Together these used 1.9 vCPU-hours."]}}